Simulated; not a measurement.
{"formula": "BaP2", "space_group": "Pc", "property": "orbital make-up of the electronic states", "method": {"name": "r²SCAN+rVV10, with Löwdin's projections of the states", "program": "our DFT code", "known_error": "In our tests on 61 crystals, our DFT code and VASP agreed within 0.05 eV on a centre and 1 point on a share nine times in ten, but another choice of orbitals often changes a share by 10 to 60% of itself, and typically moves a centre by 0.1 eV, or by 0.3 for an early metal's d and 0.7 for a metal's p."}, "notes": ["Our DFT code projects the states on free atoms' orbitals, made orthogonal by Löwdin's method, and our own script averages over energy, so counts and shares are approximate.", "A shell's centre is the mean energy of the middle 80% of its filled states, over all its element's atoms, and its marks are the means around their 10% and 90% points. Its count includes its share of the bonds, so a formally empty shell has one too.", "Energies are from the valence-band top, and states are counted down to −17 eV. A shell may have gaps between its marks, so its centre is a mean and needn't be a level. Weight in a distant band can pull a mark far out, and the centre too.", "The shares of the highest filled and the lowest empty state are means over any states that are degenerate with them. Those within 0.3 eV can differ, since a flatter band nearby can outweigh that state.", "The rest of the states lies in shells that aren't named, such as most elements' outer s, or in no orbital, as between the atoms. Most metals' empty p shells aren't projected on, so their neighbours' counts and shares take in part of that weight.", "The empty d shell of Ba is projected on for the shares, and not for the counts.", "The d shell of Ba is wide enough to take in part of the neighbours' states, so its weight in the filled states can be too high.", "These states are calculated without spin–orbit coupling, which would split Ba 5p."], "caution": "The crystal's structure or ground state is in some doubt; see the notes after the results.", "structure": {"cell": {"a": 6.425, "b": 12.165, "c": 7.712, "beta": 127.36}, "sites": [["Ba", "2a", 0, 0.0887, 0], ["Ba", "2a", 0.2734, 0.2521, 0.6042], ["Ba", "2a", 0.5463, 0.4106, 0.2132], ["P", "2a", 0.0966, 0.4581, 0.2756], ["P", "2a", 0.4494, 0.047, 0.9341], ["P", "2a", 0.5906, 0.1221, 0.4574], ["P", "2a", 0.7056, 0.1424, 0.236], ["P", "2a", 0.8416, 0.3578, -0.0189], ["P", "2a", 0.951, 0.3743, 0.7549]], "relaxed_in": "r²SCAN+rVV10", "starting_structure": "a guess, made by putting other elements into another crystal's structure, and relaxing or resizing it with learned potentials"}, "values": {"filled_shells": {"Ba 5p": {"electrons_per_atom": 6.0, "centre_eV": -13.49, "lower_mark_eV": -14.1, "upper_mark_eV": -12.4}, "P 3p": {"electrons_per_atom": 4.0, "centre_eV": -3.23, "lower_mark_eV": -8.7, "upper_mark_eV": -0.7}}, "shares_within_0.3_eV_of_the_valence_band_top_percent": {"P 3p": 78, "Ba 5d": 14, "the rest": 8}, "shares_within_0.3_eV_of_the_conduction_band_bottom_percent": {"Ba 5d": 60, "P 3p": 25, "the rest": 15}, "shares_of_the_highest_filled_state_percent": {"P 3p": 84, "Ba 5d": 9, "the rest": 7}, "shares_of_the_lowest_empty_state_percent": {"Ba 5d": 64, "P 3p": 23, "the rest": 13}}, "ground_state": {"method": "r²SCAN+rVV10", "program": "our DFT code", "energy_above_hull_meV_per_atom": 0, "magnetic_order": "none"}, "notes_on_the_results": {"notes": ["The highest energy at which Ba 5p holds most of the states is −12.61 eV, with no empty range between that and the next filled states.", "The remaining notes are on the crystal's structure and ground state.", "The crystal's relaxation moved far from the starting structure.", "The crystal's structure is within 0.1 Å of space group P2_1/c.", "At its size, the gap in r²SCAN+rVV10 is typically 20 to 40% too narrow, by our tests, and can be under half the real one."]}, "run_times": {"this_property": ["Our DFT code, r²SCAN+rVV10 single point with density of states, 2 runs (18 atoms, 75 k-points, 405-point k-mesh for the density of states): 82 s to 1.7 min each on 16 vCPUs (AMD EPYC).", "Of these, the runs added for the analysis of the shells (methods run: r²SCAN+rVV10) used 22 vCPU-minutes.", "Of these, the runs added for the analysis of the band edges (methods run: r²SCAN+rVV10) used 27 vCPU-minutes.", "A calculation may also rest on runs that weren't added for it."]}}